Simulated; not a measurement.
{"series": "Adsorption of compounds of Hf on Si(100)-(2×1), with one OH and one H on each dimer, and every OH on the same side of the row", "what_changes": "the ligands", "about": "These values are gathered from the members' own records, and the series may have further members that aren't given here. A pair of members is compared in the methods that have both. The methods disagree on it if two put it in opposite orders, each by more than any stated margin, and it's otherwise too close to tell if one is within that margin. Signs are counted likewise. A percentage is null where the mean size is within the margin. Agreement between methods doesn't show that they're right.", "quantities": [{"quantity": "adsorption energy, in eV", "methods_and_checks": ["Plane-wave PAW DFT, with one adsorbate in a periodic slab's cell. A learned potential proposed the poses, r²SCAN+rVV10 relaxed the best, and the other functionals took its lowest structure, which they relaxed again on metals and left as it was elsewhere, so another form may be lower in them. Each value is for the lowest structure found in which the adsorbate stays whole, counted from the clean slab and the free adsorbate, and is negative for binding. A member that reacted in every start, or in effect in its lowest structure, is missing. Reactions weren't searched for and no barrier was calculated, so a member with no remark on a lower product may be only metastable too. Members can also differ in their cell, as each one's coverage shows, and unlike surfaces in their slab's thickness and in how fully they're ended."], "members": [{"member": "HfF4", "note": "0.8 per nm²; Hf bonded to the surface's O at 2.35 Å, reaching below the outermost atoms; counted from a metastable form of the clean slab; its class is unchecked against measurements", "r²SCAN+rVV10": -1.56, "rev-vdW-DF2": -1.28, "RPBE-D3": -1.01, "HSE06-D3": -1.5, "ωB97M-V": -1.65}, {"member": "HfCl4", "note": "0.8 per nm²; Hf bonded to the surface's O at 2.37 Å; counted from a metastable form of the clean slab; its class is unchecked against measurements", "r²SCAN+rVV10": -1.25, "rev-vdW-DF2": -1.05, "RPBE-D3": -0.87, "HSE06-D3": -1.36, "ωB97M-V": -1.45}, {"member": "HfBr4", "note": "0.8 per nm²; Hf bonded to the surface's O at 2.24 Å, hydrogen-bonded; counted from a metastable form of the clean slab; its class is unchecked against measurements", "r²SCAN+rVV10": -1.17, "rev-vdW-DF2": -1.02, "RPBE-D3": -0.95, "HSE06-D3": -1.37, "ωB97M-V": -1.35}, {"member": "HfI4", "note": "0.8 per nm²; Hf bonded to the surface's O at 2.17 Å, hydrogen-bonded; counted from a metastable form of the clean slab; its class is unchecked against measurements", "r²SCAN+rVV10": -1.08, "rev-vdW-DF2": -0.97, "RPBE-D3": -0.87, "HSE06-D3": -1.46, "ωB97M-V": -1.32}, {"member": "Hf(OMe)4", "note": "0.8 per nm²; Hf bonded to the surface's O at 2.25 Å, hydrogen-bonded; counted from a metastable form of the clean slab; counted from the monomer, though its vapour can be largely dimers; its class is unchecked against measurements", "r²SCAN+rVV10": -1.29, "rev-vdW-DF2": -1.13, "RPBE-D3": -1.05, "HSE06-D3": -1.26, "ωB97M-V": -1.27}, {"member": "HfCp2Cl2", "note": "0.8 per nm²; hydrogen-bonded; counted from a metastable form of the clean slab; its class is unchecked against measurements", "r²SCAN+rVV10": -0.85, "rev-vdW-DF2": -0.77, "RPBE-D3": -0.76, "HSE06-D3": -0.98, "ωB97M-V": -0.96}, {"member": "HfCp2Me2", "note": "0.8 per nm²; no bond to the surface; counted from a metastable form of the clean slab; its class is unchecked against measurements", "r²SCAN+rVV10": -0.77, "rev-vdW-DF2": -0.71, "RPBE-D3": -0.73, "HSE06-D3": -0.86, "ωB97M-V": -0.86}, {"member": "Hf(MeCp)2Me(OMe)", "note": "0.4 per nm²; hydrogen-bonded; counted from a metastable form of the clean slab; its class is unchecked against measurements", "r²SCAN+rVV10": -0.95, "rev-vdW-DF2": -0.85, "RPBE-D3": -0.84, "HSE06-D3": -1.0, "ωB97M-V": -1.03}, {"member": "HfCp(NMe2)3", "note": "0.8 per nm²; hydrogen-bonded; counted from a metastable form of the clean slab; its class is unchecked against measurements", "r²SCAN+rVV10": -1.0, "rev-vdW-DF2": -0.88, "RPBE-D3": -0.89, "HSE06-D3": -1.04, "ωB97M-V": -1.06}, {"member": "Hf(OiPr)4", "note": "0.4 per nm²; Hf bonded to the surface's O at 2.35 Å, hydrogen-bonded; counted from a metastable form of the clean slab; counted from the monomer, though its vapour can be largely dimers; its class is unchecked against measurements", "r²SCAN+rVV10": -1.44, "rev-vdW-DF2": -1.29, "RPBE-D3": -1.16, "HSE06-D3": -1.46, "ωB97M-V": -1.5}, {"member": "Hf(NEtMe)4", "note": "0.4 per nm²; Hf bonded to the surface's O at 2.55 Å, hydrogen-bonded; counted from a metastable form of the clean slab; the search also met a lower product of a reaction, at -2.50 eV in r²SCAN+rVV10; its class is unchecked against measurements", "r²SCAN+rVV10": -1.06, "rev-vdW-DF2": -0.94, "RPBE-D3": -0.87, "HSE06-D3": -1.1, "ωB97M-V": -1.06}, {"member": "Hf(NEt2)4", "note": "0.4 per nm²; hydrogen-bonded; counted from a metastable form of the clean slab; the search also met a lower product of a reaction, at -2.05 eV in r²SCAN+rVV10; its class is unchecked against measurements", "r²SCAN+rVV10": -1.06, "rev-vdW-DF2": -0.96, "RPBE-D3": -0.93, "HSE06-D3": -1.07, "ωB97M-V": -1.11}], "agreement": {"margin": 0.05, "all methods": {"on_each_member's_sign": {"agree": 12, "disagree": 0}, "on_each_pair's_order": {"agree": 39, "disagree": 9, "too_close_to_tell": 18}}, "rev-vdW-DF2 against r²SCAN+rVV10": {"on_each_member's_sign": {"agree": 12, "disagree": 0}, "on_each_pair's_order": {"agree": 58, "disagree": 0, "too_close_to_tell": 8}, "mean_difference": 0.136, "mean_absolute_difference_as_percent_of_the_mean_size": 12.1, "mean_absolute_difference_in_changes_between_members_as_percent_of_their_mean_size": 23.9}, "RPBE-D3 against r²SCAN+rVV10": {"on_each_member's_sign": {"agree": 12, "disagree": 0}, "on_each_pair's_order": {"agree": 46, "disagree": 3, "too_close_to_tell": 17}, "mean_difference": 0.213, "mean_absolute_difference_as_percent_of_the_mean_size": 18.9, "mean_absolute_difference_in_changes_between_members_as_percent_of_their_mean_size": 57.6}, "HSE06-D3 against r²SCAN+rVV10": {"on_each_member's_sign": {"agree": 12, "disagree": 0}, "on_each_pair's_order": {"agree": 51, "disagree": 4, "too_close_to_tell": 11}, "mean_difference": -0.0817, "mean_absolute_difference_as_percent_of_the_mean_size": 8.6, "mean_absolute_difference_in_changes_between_members_as_percent_of_their_mean_size": 46.5}, "ωB97M-V against r²SCAN+rVV10": {"on_each_member's_sign": {"agree": 12, "disagree": 0}, "on_each_pair's_order": {"agree": 54, "disagree": 1, "too_close_to_tell": 11}, "mean_difference": -0.095, "mean_absolute_difference_as_percent_of_the_mean_size": 8.8, "mean_absolute_difference_in_changes_between_members_as_percent_of_their_mean_size": 32.9}}}]}